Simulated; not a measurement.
{"series": "Thermal ALD from TiF4 and Al(C2H5)3", "what_changes": "the film or its face", "about": "These values are gathered from the members' own records, and the series may have further members that aren't given here. A pair of members is compared in the methods that have both. The methods disagree on it if two put it in opposite orders, each by more than any stated margin, and it's otherwise too close to tell if one is within that margin. Signs are counted likewise. A percentage is null where the mean size is within the margin. Agreement between methods doesn't show that they're right.", "quantities": [{"quantity": "the width of the film's window of self-limited growth up to 400 °C, in K (25 for each temperature in it)", "methods_and_checks": ["Our own mean-field simulations of thermal ALD on one face of the film, every 25 °C from 50 to 650 °C, with rate constants from plane-wave DFT: rev-vdW-DF2's structures and vibrations, and each functional's single points. Doses are 10 Pa of the precursor for 2 s and 100 Pa of each co-reactant for 10 s. optB88-vdW is close kin to rev-vdW-DF2, and RPBE has no dispersion, which can give a molecule a false barrier to landing. The model has only the film's own surface and buries free carbon only where a quantity says so, so it can miss the decomposition that ends a real window. It assumes that by-products never return, so that an uphill cycle can run, that a dose of Si or B limits itself, and that just one layer of a compound film can react in a cycle, and mixes freely. It also assumes that H and a co-reactant's own species don't crowd the precursor's, though in DFT's layers they do. Many windows rest on that, so a note gives rev-vdW-DF2's value with shared crowding where it differs. Each cycle has its own list of steps, whose choice can change a carbon-bearing precursor's growth hundreds of times, and decide whether there is any. A full layer can jam, since a step's products need their whole size in it, which can give a false lack of growth. Growth can be very sensitive to those sizes: making one residue 7% smaller cut one cycle's a hundredfold, and giving fragments that differ only in H their own sizes, in place of one, moved some onsets by over 200 K, in several functionals alike. Growth counts as the film's where it's near its composition, the precursor doesn't go on depositing with its residues, and no one foreign solid stays favoured, with over one atom a nm² of its foreign elements on the face, through all the doses (in unlimited growth, the precursor's) of the last cycle, or of most of the last ones where they swing. One usually is after some dose, so a real film may be impure. Growth doesn't count as self-limited where a longer dose of the precursor, or of a co-reactant with Al or Zn, was found to raise the deposit steeply, to several layers. All four functionals put every checked deposition from a halide, a carbonyl or RuO4 too far uphill, by about half of its enthalpy's mean size, so a lack of growth, or etching, may be false even where they agree. This model missed our pass mark against published processes (70% of each outcome right, and temperatures within 50 K, better than guessing their median and 75% in order). So did an earlier version, whose cases guided its changes. It ran at its own doses, on flat faces, and is fitted to no case, but wasn't built blind to any. Growth counted, self-limited or not, at any temperature that the paper tried, unless one foreign solid stayed favoured. The figures are rev-vdW-DF2's. Its new cases are too few for a pass. Of 6 processes that grew the metal, it grew it in 3, but all of those are just old cases with one more dose. In 6 that grew an oxide or a nitride, it grew no metal, but nothing else either. For 7 precursors, its temperatures of decomposition were a mean 219 K from the published ones (42% of the absolute temperature; +162 K with its sign), or 120 K (23%; +40 K) if their carbon can become graphite, against 85 K for guessing their median. Many of the published ones are only upper bounds, and one is disputed. On the old cases, which are no test of the changes, it grew the metal in 19 of the 24 that did (RPBE in 4, and rev-vdW-DF2 in 2 if every adsorbate crowds every other), and wrongly in 3 of the 11 that didn't. It was off by 78 K (16%; +58 K) in 18 lowest reported temperatures of growth, against 47 K for guessing, and by 267 K (50%; +255 K) in 8 of decomposition, or 126 K (24%; +37 K) with graphite, against 86 K. Temperatures outside 50 to 650 °C count as those ends, and without graphite 9 of the 15 precursors didn't decompose below 650 °C. Most of the processes that grew the metal burn the ligands of Ru, Rh or Ir, and none confirms the model's growth from a chloride, or of a silicide or an aluminide. The model also missed our pass mark on published processes for Co, Cu, Ni, Pt, W and four nitrides, with no silicide or aluminide among them. They were listed beforehand, but the model was then changed after runs on closely related cycles, and a few weren't calculated. In rev-vdW-DF2 it grew the metal in 13 of 15 that did (7 if every adsorbate crowds every other, and 4 in RPBE), though two of those were only a Cu precursor's own decomposition. The count stayed at 13 until more of nitrogen's steps were added, which made it 14, but that came after these results had been seen, so the gain is no test. It grew the metal in just 2 of 12 more that had been set aside as poorer tests. It grew a conducting nitride in 2 of 10 that did, and only from 450 °C. Of 28 that gave an oxide, another nitride or nothing, it wrongly grew the conductor in 11 (4 with that crowding), and nothing in 14. With O₂ or O₃ as the only co-reactant, all 12 processes of Co, Cu, Ni and W really gave oxides, but it gave the metal in 7. It was off by a mean 122 K (23% of the absolute temperature; +89 K with its sign) in 11 lowest reported temperatures of growth, most of all on the nitrides, against 79 K for guessing their median. In 11 temperatures of decomposition, many only bounds and none on Cu or Ni, it was off by 264 K (51%; +264 K), or 135 K (26%; +84 K) with graphite, against 66 K. Those figures count as 650 °C the 2 that didn't grow below that, and the 7 that didn't decompose (1 with graphite)."], "members": [{"member": "Al₃Ti(110)", "note": "AlF or AlF3 or TiF3 leaves as fast as its vapour pressure in the model allows at 275 to 450 °C in rev-vdW-DF2; 375 to 625 °C in r²SCAN+rVV10; 300 to 500 °C in optB88-vdW; 150 °C in RPBE. That rate is an upper bound, and the pressure can be several powers of ten off, so any etching, onset or end of growth there is unsure. Up to 400 °C the film is etched as TiF3 in only some functionals (250 to 400 °C in RPBE), so that may be their error. At 250 °C that gas's vapour pressure is about 1e-7 Pa in rev-vdW-DF2, 1e-10 Pa in r²SCAN+rVV10, 1e-9 Pa in optB88-vdW and 1e1 Pa in RPBE. In rev-vdW-DF2 at 350 to 400 °C a dose converts or removes nearly all of the main solid in the one layer within reach, so with a deeper reach it might go on. Near or below the simulated amounts of C*, DFT's layers rebuild the face or react, so their saturation is unsure, and a real face may go on reacting.", "rev-vdW-DF2": 0.0, "r²SCAN+rVV10": 0.0, "optB88-vdW": 0.0, "RPBE": 0.0}, {"member": "γ-TiAl(110)", "note": "AlF or AlF3 or TiF3 leaves as fast as its vapour pressure in the model allows at 275 to 300 and 375 °C in rev-vdW-DF2; 375 to 450 and 500 to 600 °C in r²SCAN+rVV10; 325 to 400 °C in optB88-vdW. That rate is an upper bound, and the pressure can be several powers of ten off, so any etching, onset or end of growth there is unsure. Up to 400 °C the film is etched as TiF3 in only some functionals (250 to 400 °C in RPBE), so that may be their error. At 250 °C that gas's vapour pressure is about 1e-7 Pa in rev-vdW-DF2, 1e-10 Pa in r²SCAN+rVV10, 1e-9 Pa in optB88-vdW and 1e1 Pa in RPBE. Near or below the simulated amounts of C*, DFT's layers rebuild the face or react, so their saturation is unsure, and a real face may go on reacting.", "rev-vdW-DF2": 0.0, "r²SCAN+rVV10": 0.0, "optB88-vdW": 0.0, "RPBE": 0.0}], "agreement": {"margin": 25.0, "all methods but RPBE": {"on_each_member's_sign": {"agree": 0, "disagree": 0, "too_close_to_tell": 2}, "on_each_pair's_order": {"agree": 0, "disagree": 0, "too_close_to_tell": 1}}, "all methods": {"on_each_member's_sign": {"agree": 0, "disagree": 0, "too_close_to_tell": 2}, "on_each_pair's_order": {"agree": 0, "disagree": 0, "too_close_to_tell": 1}}, "r²SCAN+rVV10 against rev-vdW-DF2": {"on_each_member's_sign": {"agree": 0, "disagree": 0, "too_close_to_tell": 2}, "on_each_pair's_order": {"agree": 0, "disagree": 0, "too_close_to_tell": 1}, "mean_difference": 0.0, "mean_absolute_difference_as_percent_of_the_mean_size": null, "mean_absolute_difference_in_changes_between_members_as_percent_of_their_mean_size": null}, "optB88-vdW against rev-vdW-DF2": {"on_each_member's_sign": {"agree": 0, "disagree": 0, "too_close_to_tell": 2}, "on_each_pair's_order": {"agree": 0, "disagree": 0, "too_close_to_tell": 1}, "mean_difference": 0.0, "mean_absolute_difference_as_percent_of_the_mean_size": null, "mean_absolute_difference_in_changes_between_members_as_percent_of_their_mean_size": null}, "RPBE against rev-vdW-DF2": {"on_each_member's_sign": {"agree": 0, "disagree": 0, "too_close_to_tell": 2}, "on_each_pair's_order": {"agree": 0, "disagree": 0, "too_close_to_tell": 1}, "mean_difference": 0.0, "mean_absolute_difference_as_percent_of_the_mean_size": null, "mean_absolute_difference_in_changes_between_members_as_percent_of_their_mean_size": null}}}]}